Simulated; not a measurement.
{"material": "Fm-3m Cu(111) on R-3m RbNdS₂(0001)", "family": "metals on semiconductors and insulators", "design": {"substrate": "RbNdS2", "film": "Cu", "fit": 1}, "method": "One abrupt interface between two stoichiometric slabs in vacuum, at 0 K, with the film strained to the substrate. Indices are on the axes of each space group's standard setting. Each crystal was relaxed beforehand in r²SCAN+rVV10 in VASP. The learned potential PET-MAD ranked its faces and endings, and with D3 chose the arrangement, and but for magnetic metals and some other magnets set the film's thinning and inner displacements and each slab's far face, which DFT holds as they are. r²SCAN+rVV10 in our DFT code (PAW, 480 eV, dipole correction) relaxed up to 6 Å on each side of the interface, and the same atoms of each slab alone, for up to three pairs of endings. The values are those of the pair with the highest work of separation less the cost of its two cuts, which is the potential's less what the bare slabs gain in DFT. Band edges are those of the unstrained bulk crystals in HSE06, plus any spin–orbit shift from r²SCAN in VASP, lined up by the atoms' potentials in each slab's middle, and followed to the interface along any field there.", "check_against_measurements": {"summary": "The barriers were compared with published measurements on 249 pairs, whatever face was measured and with a pair's two barriers related by its measured gap, and were 0.45 eV off for electrons and 0.53 for holes (root mean square), with the largest misses on wide gaps. Their differences between two substrates under one metal beat predicting none, though for electrons only narrowly without the gaps of over 5 eV, but those between two metals on one substrate didn't: they were 0.44 eV off against 0.38, though 70% of those measured at 0.2 eV or more had the right sign. The works were compared with those of 62 pairs, mostly from liquid drops on ceramics or glass and then raised by 28% (the median by which the solid metals' calculated surface energies exceed their liquids' measured surface tensions), and were 0.76 J/m² too high on average, most of all on nitrides, SiC and diamond, and their differences were worse than predicting none (1.04 against 0.54 J/m²). The dipole is unchecked. Where two metals' barriers were calculated to differ by 0.65 eV or more, the measured difference was typically a third of that, so a ranking of metals is the calculation's, and may not hold in real contacts. The 25 electron barriers that were calculated at 0.6 eV or less, with 1.5 eV or more for holes, were 0.5 eV too low on average. About a fifth of the library was added after this comparison: most of its magnets, ordered alloys and semimetals, every crystal of over 24 atoms, and those with Pr, Nd or a noble gas. Eleven electron barriers with those metals, seven of them Cr's, were then 0.77 eV off, or 0.43 without Cr on BN, which was 2.2 eV too low. Three more were stopped unfinished.", "properties": {"electron barrier": {"bar": "missed, with an error in a change of substrate of 0.63 eV, against a bar of 0.40 and 1.31 for predicting no change", "least_change_taken_as_resolved": "0.65 eV"}, "hole barrier": {"bar": "missed, with an error in a change of substrate of 0.80 eV, against a bar of 0.40 and 1.71 for predicting no change", "least_change_taken_as_resolved": "0.8 eV"}}, "failed": {"a barrier's change between two metals on one substrate": "an error of 0.44 eV, against a bar of 0.40 and 0.38 for predicting no change", "work of separation": "an error in a change of 1.04 J/m², against a bar of 0.45 and 0.54 for predicting no change"}}, "warnings": ["The 4f electrons of Nd are held in the core, as for a trivalent atom, by pslibrary's PAW files with an added f projector that was set by agreement with VASP.", "In real RbNdS₂, 4f levels can lie inside this gap, which may then be narrower, and neither code has them.", "Nothing tests how far the two crystals would react in time, or whether this interface could be grown. Other faces, endings or oxygen contents can give very different values."], "caution": "Some of these results are doubtful; see the notes after them.", "substrate": {"formula": "RbNdS2", "space_group": "R-3m", "lattice_lengths_A": [4.196, 4.196, 22.913], "face": "(0001)", "cells_in_the_ending": 2, "outer_planes_before_relaxing": "Rb, S₂ at 2.3 Å", "on_the_relaxed_bare_face": "each element's outermost atom lies at a depth of 0.0 Å for Rb, 1.9 Å for S and 3.5 Å for Nd", "hse06_gap_eV": 3.08, "r2scan_rvv10_gap_without_spin_orbit_coupling_eV": 2.53, "spin_orbit_coupling_included": true, "bare_ionisation_energy_eV": 2.47, "bare_electron_affinity_eV": -0.6}, "film": {"formula": "Cu", "space_group": "Fm-3m", "lattice_lengths_A": [3.569, 3.569, 3.569], "face": "(111)", "cells_in_the_ending": 1, "outer_planes_before_relaxing": "Cu, Cu at 2.1 Å", "note": "The lattice lengths are the unstrained crystal's, and the bare levels the strained film's.", "bare_work_function_eV": 5.07}, "fit": "6 cells of Cu(111) on 2 of RbNdS₂(0001), with [1-21] along [11-20], in 30.5 Å² and 60 atoms; the film is strained by −4.0% and −4.0% in the plane and +2.4% along its normal", "values": {"electron_barrier_eV": 2.8, "hole_barrier_eV": 0.28, "work_of_separation_J_per_m2": 0.34, "shortest_distance_across_A": 3.34, "interface_dipole_eV": 2.87}, "standard_errors": {"electron_barrier_eV": 0.2, "hole_barrier_eV": 0.2, "interface_dipole_eV": 0.2}, "definitions": {"electron_barrier_eV": "The substrate's conduction edge less the Fermi level.", "hole_barrier_eV": "The Fermi level less the substrate's valence edge.", "work_of_separation_J_per_m2": "The energy to part the interface into two relaxed slabs, with the film still strained.", "shortest_distance_across_A": "The shortest distance between an atom of the substrate and one of the film.", "interface_dipole_eV": "How far joining raises the film's levels against the substrate's, from where a common vacuum level puts them.", "standard_errors": "Rough allowances for tied endings, a field in a slab, charge in r²SCAN's bands or a semimetal's gap on the k-mesh. They aren't statistical, and leave out the method's own error."}, "search": ["the learned potential PET-MAD, with D3's dispersion, relaxed 32 placings, and has a work of separation of 0.53 J/m² for this one", "RbNdS₂(0001) is made neutral by a partly filled outer plane, and ends, before relaxing and in 2 cells of its face, in Rb, S₂ at 2.3 Å", "the potential has no spin, and was given La in place of Nd"], "other_endings": [], "bonding": "shortest distance across 3.34 Å (Cu–Rb, the film's atom first); contacts within 1.17 times their covalent radii and 0.7 Å of both atoms' shortest: Cu–Rb 9.8 per nm² at 3.34–4.00 Å", "structure": {"cell_A": [[-2.098, 3.634, 0.0], [-6.294, -3.634, 0.0], [0.0, 0.0, 50.4]], "symbols": "Rb S S Nd Nd S S Rb Rb S S Nd Nd S S Rb Rb S S Nd Nd S S Rb Cu Cu Cu Cu Cu Cu Cu Cu Cu Cu Cu Cu Cu Cu Cu Cu Cu Cu Cu Cu Cu Cu Cu Cu Cu Cu Cu Cu Cu Cu Cu Cu Cu Cu Cu Cu", "substrate_atoms": 24, "positions_from_the_learned_potential_A": [[-4.23, -0.02, 7.12], [-6.28, -1.2, 9.16], [-2.13, -1.22, 9.11], [-2.09, 1.22, 10.67], [-4.22, -2.43, 10.74], [-4.18, 0.01, 12.28], [-0.02, -0.01, 12.28], [-4.2, 2.42, 14.54], [-6.29, -1.21, 14.54], [-6.29, 1.21, 16.83], [-2.1, 1.21, 16.83], [-8.39, -0.0, 18.36], [-4.2, -0.0, 18.36], [-4.2, 2.42, 19.88], [-6.29, -1.21, 19.88], [-2.1, 1.21, 22.17], [-6.29, 1.21, 22.17], [-4.22, -0.01, 24.36], [-6.28, -3.62, 24.37], [-6.31, -1.22, 26.02], [-2.09, -1.2, 25.94], [-2.12, 1.2, 27.45], [-4.17, -2.4, 27.5], [-4.17, 0.02, 29.63], [-1.54, 0.05, 43.28], [-0.85, 1.26, 41.19], [-0.14, 0.06, 39.11], [-1.55, 0.06, 37.03], [-0.85, 1.26, 34.94], [-0.15, 0.06, 32.85], [-3.64, -1.16, 43.28], [-2.94, 0.05, 41.19], [-2.24, -1.16, 39.11], [-3.64, -1.16, 37.03], [-2.94, 0.06, 34.95], [-2.25, -1.16, 32.84], [-3.64, 1.26, 43.28], [-2.94, 2.47, 41.19], [-2.24, 1.27, 39.11], [-3.64, 1.27, 37.03], [-2.95, 2.48, 34.94], [-2.25, 1.27, 32.84], [-5.74, -2.38, 43.28], [-5.04, -1.16, 41.19], [-4.34, -2.37, 39.11], [-5.74, -2.37, 37.02], [-5.05, -1.16, 34.95], [-4.34, -2.37, 32.83], [-5.74, 0.05, 43.28], [-5.04, 1.26, 41.19], [-4.34, 0.06, 39.11], [-5.74, 0.05, 37.02], [-5.05, 1.27, 34.95], [-4.35, 0.06, 32.9], [-1.54, 2.47, 43.28], [-7.14, 0.05, 41.19], [-6.44, -1.16, 39.11], [-1.55, 2.48, 37.02], [-7.14, 0.05, 34.93], [-6.44, -1.16, 32.83]], "relaxed_positions_A": [[-4.23, -0.02, 7.12], [-6.28, -1.2, 9.16], [-2.13, -1.22, 9.11], [-2.09, 1.22, 10.67], [-4.22, -2.43, 10.74], [-4.18, 0.01, 12.28], [-0.02, -0.01, 12.28], [-4.2, 2.42, 14.54], [-6.29, -1.21, 14.54], [-6.29, 1.21, 16.83], [-2.1, 1.21, 16.83], [-8.39, 0.0, 18.36], [-4.2, 0.0, 18.36], [-4.2, 2.42, 19.88], [-6.29, -1.21, 19.88], [-2.1, 1.21, 22.17], [-6.29, 1.21, 22.17], [-4.21, -0.01, 24.42], [-6.27, -3.62, 24.44], [-6.31, -1.22, 26.02], [-2.09, -1.2, 25.94], [-2.12, 1.2, 27.43], [-4.17, -2.41, 27.47], [-4.17, 0.01, 29.57], [-1.57, 0.07, 43.35], [-0.87, 1.29, 41.26], [-0.17, 0.08, 39.18], [-1.57, 0.09, 37.07], [-0.84, 1.25, 34.95], [-0.13, 0.02, 32.84], [-3.67, -1.14, 43.35], [-2.97, 0.07, 41.26], [-2.27, -1.13, 39.18], [-3.67, -1.12, 37.07], [-2.94, 0.04, 34.97], [-2.23, -1.19, 32.86], [-3.67, 1.29, 43.35], [-2.97, 2.5, 41.26], [-2.27, 1.29, 39.18], [-3.67, 1.31, 37.07], [-2.94, 2.46, 34.95], [-2.23, 1.23, 32.85], [-5.76, -2.35, 43.35], [-5.07, -1.14, 41.26], [-4.36, -2.34, 39.18], [-5.77, -2.33, 37.07], [-5.04, -1.18, 34.97], [-4.33, -2.4, 32.85], [-5.76, 0.07, 43.35], [-5.07, 1.29, 41.26], [-4.36, 0.08, 39.18], [-5.77, 0.09, 37.07], [-5.04, 1.25, 34.97], [-4.33, 0.02, 32.91], [-1.57, 2.5, 43.35], [-7.16, 0.07, 41.26], [-6.46, -1.13, 39.18], [-1.57, 2.51, 37.06], [-7.14, 0.04, 34.95], [-6.43, -1.19, 32.85]], "largest_force_eV_per_A": 0.007}, "notes_on_the_results": {"known_limit": "Against measurements of liquid metals on crystals with a gap, this method's works of separation did worse than predicting no change. They are those of ideal, clean faces, and can be many times the measured ones, above all on diamond, SiC and nitrides. ", "warnings": ["RbNdS₂'s bare levels, and so the dipole, are those of its partly filled plane, and may be far from a real surface's. So may the line-up, where the crystals hardly bond.", "The Fermi level has reached r²SCAN's own valence band, whose carriers hold it back, so the barriers are less sure. The edges are read just behind the relaxed atoms."]}, "run_times": ["structure search with the learned potential PET-MAD and D3 (60 atoms): 84 s on 16 vCPUs (AMD EPYC).", "r²SCAN+rVV10 potentials and edges of a bulk crystal in our DFT code (4 atoms): 6 s on 16 vCPUs (AMD EPYC).", "HSE06 band edges of a bulk crystal in our DFT code (4 atoms): 14 s on 16 vCPUs (AMD EPYC).", "r²SCAN+rVV10 relaxation of a slab in our DFT code, 3 runs (24 to 60 atoms): 52 to 413 s each on 16 vCPUs (Intel Xeon).", "r²SCAN+rVV10 single point of a slab in our DFT code, 3 runs (24 to 60 atoms): 40 to 884 s each on 16 vCPUs (Intel Xeon)."]}